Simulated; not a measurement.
{"subject": "a clean grain boundary", "material": "Ge (diamond)", "boundary": "Σ5 (430)/(100)[001] asymmetric tilt boundary", "method": "Plane-wave PAW DFT in our DFT code, at 0 K, without vibrations or spin–orbit coupling. The cell is a periodic bicrystal of 114 atoms, with two equivalent boundaries about 16 Å apart. r²SCAN relaxed its atoms (to 0.01 eV/Å, from a shaken start in place of the program's test for saddles) and its third vector, with the other two held at r²SCAN's bulk lattice. The boundary's energy is the bicrystal's excess over the perfect crystal, on the same k-points in the plane. The work of separation is the energy to part one boundary into two faces in the same repeat, so it has no plastic work and no larger reconstruction. The faces are as the cut leaves them, and may keep part of the boundary. r²SCAN relaxed the faces on a coarser mesh, and their energy is on the bicrystal's. The values in HSE06 and PBEsol are single points on r²SCAN's structures, scaled evenly to each method's own bulk volume. The bicrystal's mesh has 5 k-points (3 in HSE06), a Gaussian smearing of 0.01 eV is extrapolated to none, and the smooth cutoff's middle is 450 eV in r²SCAN, 300 eV in HSE06 and 450 eV in PBEsol. The search for lower electronic states was on for these energies.", "search": "Potentials only proposed the structures. 1,940 trials, many with annealing, varied the grains' slide and the boundary's number of atoms, in repeats of up to 2 coincidence cells. Most ran on Tersoff's and Kumagai's potentials for silicon, scaled to this lattice, and the learned potential PET-MAD ranked the best. The first two searches, which were independent, ended on the same energy. No other form came close on the potential, and r²SCAN relaxed this one. The cut is the weakest that the potential found among 82 flat and wavy ones, with the two weakest compared in r²SCAN.", "lab_check": "Our energies of semiconductors' boundaries have no lab check, as we found no usable measurement in Si or Ge.", "our_tests": "These are of samples from all our crystals. Of 62 boundaries searched again, about three times as long and from other seeds, 4 fell by 3 to 5% in energy and no other by over 1%. In 30, grains 1.7 times as thick changed the energy by 1.3% on average (at most 6.5%), and the excess volume by 0.03 Å (10% of its mean). Relaxing 13 again, with no symmetry and the program's own tolerances and test for saddles, left 12 within 0.5%, while one grain of the other transformed. On six, VASP's r²SCAN was within 3% of our DFT code's in the work of separation, and in the energy within 4%, or 0.003 J/m² for a twin of 0.02.", "doubts": ["Its work of separation is an upper bound, as a larger repeat or a further search may find a weaker cut."], "geometry": {"disorientation_deg": 36.9, "lower_grain's_directions": {"x": "[001]", "y": "[3-40]"}, "r²SCAN_lattice_constants_A": [5.677, 5.677, 5.677], "in_series": ["the misorientation of the (310) twin, on other planes through [001], at 18.4° (the plane's inclination to (310))"]}, "boundary_energy_J_m2": {"r²SCAN": 0.351, "HSE06": 0.354, "PBEsol": 0.278}, "work_of_separation_J_m2": {"r²SCAN": 2.02, "HSE06": 1.94, "PBEsol": 1.82}, "agreement": "The methods agree on the sign of the boundary's energy, and span 22% of r²SCAN's value. The methods agree on the sign of the work of separation, and span 10% of r²SCAN's value.", "r²SCAN_plain_faces": {"about": "r²SCAN relaxed the perfect crystal's slab, 14 Å thick or more and in its smallest repeat, at the flat cut on this plane that the potential found weakest. Where the grains' planes differ, it's the mean of their two slabs. They weren't rebuilt, and here lie well above the faces that the boundary's own cut leaves. The work to those faces is the work of that cleaving less the boundary's energy.", "work_of_cleaving_the_perfect_crystal_J_m2": 2.8, "work_of_separation_to_those_faces_J_m2": 2.45}, "r²SCAN_form": {"about": "A bond joins atoms within 3.07 Å. An atom is disturbed if its nearest shells, of twelve or more atoms, lie, as a root mean square, over a tenth of the shortest bond from their places in either grain. A hole's radius is the distance from its middle to the nearest nucleus. Counts are for one boundary.", "excess_volume_A3_per_A2": 0.1, "repeat_in_coincidence_cells": 1, "repeat's_area_A2": 80.6, "the_boundary's_plane_is": "no mirror or glide plane", "disturbed_atoms_per_nm2": 34.8, "net_bonds_missing_per_nm2": 0.0, "bonds_cut_in_separation_per_nm2": 12.4, "shortest_distances_A": {"bicrystal": {"Ge–Ge": 2.41}, "bulk": {"Ge–Ge": 2.46}}, "roomiest_hole's_radius_A": {"bicrystal": 2.65, "bulk": 2.46}}, "r²SCAN_sites": {"about": "The 12 most disturbed of the boundary's unlike sites, and then the bulk's.", "columns": ["element", "height_over_the_boundary_A", "in_each_repeat", "bonds", "shortest_bond_A", "mean_bond_A", "voronoi_volume_A3", "bader_charge_e"], "rows": [["Ge", 1.63, 1, 4, 2.46, 2.48, 23.9, -0.01], ["Ge", -0.57, 1, 4, 2.44, 2.48, 23.9, -0.01], ["Ge", -1.24, 1, 4, 2.44, 2.48, 23.4, -0.01], ["Ge", 1.63, 1, 4, 2.44, 2.48, 23.9, -0.02], ["Ge", -1.58, 1, 4, 2.44, 2.48, 23.8, -0.01], ["Ge", 0.11, 1, 4, 2.41, 2.46, 22.9, -0.04], ["Ge", -1.32, 1, 4, 2.42, 2.47, 23.0, -0.03], ["Ge", -0.49, 1, 4, 2.42, 2.44, 22.5, 0.0], ["Ge", -2.19, 1, 4, 2.43, 2.46, 23.3, -0.04], ["Ge", 0.08, 1, 4, 2.42, 2.44, 22.2, 0.01], ["Ge", 2.99, 1, 4, 2.43, 2.46, 23.3, -0.04], ["Ge", -0.74, 1, 4, 2.44, 2.49, 24.3, 0.02], ["Ge", "bulk", null, 4, 2.46, 2.46, 22.9, 0.0]]}, "band_edges_eV": {"about": "The bicrystal's levels are of its sampled k-points alone, which can miss their extremes by tenths of an eV, and a level within about 0.05 eV of an edge can't be told from it. The grains' edges are the perfect crystal's, aligned by the potentials at the atoms in their middles, and where the grains differ, the edge nearer to midgap is taken, and their offset alone narrows the cell's gap. A level beyond its edge, or a gap wider than the crystal's, comes from that sampling or the thin grains, and means only that no level was found in the gap there.", "r²SCAN": {"gap": 0.7, "the_perfect_crystal's_gap": 0.35, "highest_filled_level_over_the_valence_edge": -0.17, "lowest_empty_level_over_the_conduction_edge": 0.23, "upper_grain's_edges_over_the_lower's": 0.04}, "HSE06": {"gap": 1.03, "the_perfect_crystal's_gap": 0.71, "highest_filled_level_over_the_valence_edge": -0.14, "lowest_empty_level_over_the_conduction_edge": 0.19}}, "r²SCAN_structure": {"about": "The relaxed bicrystal, in Cartesian Å. One boundary lies at z = 16.28, and the other at about -1.", "cell": [[5.677, 0.0, 0.0], [2.838, 14.192, 0.0], [1.219, -3.241, 32.551]], "atoms": ["Ge 3.43 4.02 0.09", "Ge 3.97 7.62 0.59", "Ge 2.07 5.96 0.67", "Ge 7.31 10.64 0.93", "Ge 3.55 12.10 1.54", "Ge 5.06 -0.07 1.80", "Ge 0.74 1.92 1.97", "Ge 4.94 3.88 2.13", "Ge 6.40 5.81 2.68", "Ge 4.97 7.81 2.83", "Ge 6.37 9.81 3.07", "Ge 4.93 11.76 3.52", "Ge 6.38 13.75 3.71", "Ge 2.15 1.58 3.96", "Ge 3.58 3.55 4.19", "Ge 2.15 5.50 4.62", "Ge 3.53 7.52 4.81", "Ge 7.80 9.52 5.06", "Ge 3.52 11.50 5.48", "Ge 7.79 13.49 5.70", "Ge 0.72 1.28 5.95", "Ge 4.99 3.27 6.20", "Ge 6.39 5.25 6.59", "Ge 4.96 7.24 6.81", "Ge 6.38 9.23 7.05", "Ge 4.97 11.20 7.45", "Ge 6.38 13.20 7.69", "Ge 2.13 0.99 7.93", "Ge 3.55 2.99 8.18", "Ge 2.14 4.96 8.57", "Ge 3.55 6.95 8.82", "Ge 7.80 8.95 9.04", "Ge 3.53 10.92 9.43", "Ge 7.80 12.91 9.68", "Ge 0.72 0.70 9.92", "Ge 4.99 2.70 10.14", "Ge 6.39 4.67 10.56", "Ge 4.98 6.67 10.82", "Ge 6.37 8.69 11.01", "Ge 4.93 10.64 11.43", "Ge 6.36 12.61 11.66", "Ge 2.13 0.44 11.92", "Ge 3.58 2.44 12.11", "Ge 2.15 4.38 12.56", "Ge 3.54 6.38 12.80", "Ge 7.79 8.38 12.95", "Ge 3.57 10.31 13.50", "Ge 7.77 12.27 13.66", "Ge 6.29 0.07 13.82", "Ge 4.97 2.09 14.09", "Ge 6.88 3.55 14.69", "Ge 6.44 8.23 14.95", "Ge 4.55 6.58 15.04", "Ge 5.09 10.17 15.54", "Ge 6.39 12.24 15.70", "Ge 3.09 2.20 15.71", "Ge 2.03 0.00 15.79", "Ge 5.64 4.84 16.35", "Ge 2.67 7.55 16.38", "Ge 4.06 9.14 17.60", "Ge 4.15 3.34 17.63", "Ge 7.05 6.14 17.83", "Ge 6.50 -0.09 17.91", "Ge 7.45 12.40 17.91", "Ge 5.56 7.69 19.04", "Ge 5.53 1.87 19.06", "Ge 8.44 10.52 19.14", "Ge 2.77 4.69 19.17", "Ge 2.72 -0.92 19.26", "Ge 4.18 6.22 20.50", "Ge 6.99 9.06 20.50", "Ge 6.98 3.27 20.52", "Ge 4.10 0.58 20.61", "Ge 4.21 11.80 20.65", "Ge 5.58 4.77 21.90", "Ge 8.41 7.60 21.92", "Ge 5.57 -0.89 21.94", "Ge 5.62 10.39 22.03", "Ge 2.71 1.96 22.04", "Ge 7.00 6.16 23.35", "Ge 4.16 3.41 23.38", "Ge 4.18 -2.32 23.39", "Ge 4.16 8.98 23.39", "Ge 6.96 0.50 23.40", "Ge 8.45 10.45 24.77", "Ge 5.57 1.98 24.79", "Ge 2.72 -0.92 24.79", "Ge 5.58 7.54 24.79", "Ge 2.73 4.79 24.83", "Ge 7.03 8.99 26.13", "Ge 4.12 0.56 26.14", "Ge 1.33 -2.35 26.23", "Ge 7.00 3.35 26.26", "Ge 4.15 6.18 26.27", "Ge 5.52 -0.85 27.52", "Ge 5.63 10.37 27.57", "Ge 8.43 7.68 27.65", "Ge 2.75 1.89 27.67", "Ge 5.56 4.73 27.68", "Ge 4.17 -2.32 28.91", "Ge 6.96 6.26 29.01", "Ge 6.97 0.43 29.04", "Ge 4.20 9.08 29.11", "Ge 4.18 3.27 29.14", "Ge 2.28 -1.45 30.27", "Ge 8.91 11.04 30.27", "Ge 8.36 4.81 30.34", "Ge 5.59 7.61 30.55", "Ge 5.67 1.81 30.58", "Ge 7.06 3.40 31.79", "Ge 4.10 6.11 31.82", "Ge 7.71 10.96 32.39", "Ge 6.64 8.76 32.47", "Ge 3.34 -1.29 32.48"]}, "run_times": ["search for the boundary's low forms, on Tersoff's potential for silicon (in LAMMPS) and the learned potential PET-MAD: 1,149 s on 16 vCPUs (Intel Xeon).", "search for the boundary's low forms, on Kumagai's potential for silicon (in LAMMPS) and the learned potential PET-MAD: 1,290 s on 16 vCPUs (AMD EPYC).", "r²SCAN relaxation of the bulk, in our DFT code (2 atoms): 6 s on 16 vCPUs (AMD EPYC).", "r²SCAN relaxation of one form of the boundary, with single points of it and of the perfect crystal, in our DFT code (114 atoms): 683 s on 16 vCPUs (Intel Xeon).", "r²SCAN single points of the bicrystal and the perfect crystal, in our DFT code (114 atoms): 1,254 s on 16 vCPUs (Intel Xeon).", "search for the weakest cut, on the learned potential PET-MAD (114 atoms): 112 s on 16 vCPUs (Intel Xeon).", "r²SCAN relaxation and single point of the cleaved cell, in our DFT code, 3 runs (50 to 114 atoms): 180 to 443 s each on 16 vCPUs (AMD EPYC, Intel Xeon).", "HSE06 relaxation of the bulk, in our DFT code (2 atoms): 26 s on 16 vCPUs (AMD EPYC).", "HSE06 single points of the bicrystal and the perfect crystal, in our DFT code (114 atoms): 53 s on one H100.", "HSE06 single point of the cleaved cell, in our DFT code (114 atoms): 32 s on one H100.", "PBEsol relaxation of the bulk, in our DFT code (2 atoms): 5 s on 16 vCPUs (AMD EPYC).", "PBEsol single points of the bicrystal and the perfect crystal, in our DFT code (114 atoms): 462 s on 16 vCPUs (Intel Xeon).", "PBEsol single point of the cleaved cell, in our DFT code (114 atoms): 866 s on 16 vCPUs (Intel Xeon).", "search for the perfect crystal's weakest flat cut, on the learned potential PET-MAD (50 atoms): 41 s on 8 vCPUs (AMD EPYC).", "r²SCAN relaxation and single point of the cleaved cell, in our DFT code (10 atoms): 78 s on 8 vCPUs (AMD EPYC)."]}